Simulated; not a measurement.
{"reaction": "RhCl3 + Al(C2H5)3 → Rh(C2H5)Cl2 + Al(C2H5)2Cl", "what": "Exchange of ligands in the gas: Cl on Rh changes places with C2H5 on the Al of Al(C2H5)3.", "about": "One reaction of two uncharged molecules in the gas. The first is a precursor for atomic layer or chemical vapour deposition, a fragment of one or the product of its earlier exchanges, and the other a co-reactant, etchant, by-product or radical that it may meet. Such reactions run where doses overlap, and are only analogues of those on a surface. The reaction was listed by rule, so the same pair may react faster in another way, and its molecules may never have been made. Each is taken as a monomer, though some, such as BH3 and many of Al's, dimerise. Formulas show which atoms are joined, and no multiple bonds.", "method": {"program": "PySCF 2.15.1, in Gaussian basis sets with density fitting. Elements beyond Kr have scalar-relativistic core potentials, and lighter ones no relativity.", "search": "The learned potential OrbMol-v2 searched each molecule's shapes, conformers and spins. It sought the path from random guesses with the bonds half made, and by drawing the free molecules together, and followed each saddle down on both sides. Isomers of one complex are taken to interconvert freely.", "structures": "The lowest few forms of each molecule and the lowest path's saddles were relaxed in ωB97X-D3(BJ), in def2-TZVP with def2-SVP on C and H. So were that path's intermediates, and the reactants' complex and the deepest one where the potential binds them by over 34 kJ/mol, in one whole spin. That functional also gave the harmonic vibrations (by finite differences), the dipoles, the Mayer bond orders and the Hirshfeld charges, whose free atoms are spherical, spin-restricted Hartree–Fock ones.", "energies": "Single points on those structures in def2-TZVPD, with no counterpoise correction. ωB97M-V is the main method, and each molecule has the spin that is lowest in it. Open shells are unrestricted, and so is a singlet saddle, pair's complex or molecule with a partly filled d shell, where ωB97X-D3(BJ) finds that lower. Those states were tested for stability only in that functional, from which the others start. The d⁰ molecules of Cr, Ru and Os were tested too, unless a doubt says otherwise, but are taken as open shells only where all four functionals prefer that by 8 kJ/mol or more, since exact exchange favours it. Other singlet molecules are restricted and untested. r²SCAN has no exact exchange, and usually puts barriers too low. Spin–orbit coupling is left out, but for the levels of free O, OH and halogen atoms, which are from separate first-order PBE0 runs in our DFT code.", "CCSD(T)": "On restricted Hartree–Fock orbitals with a frozen core, in def2-TZVPP, plus MP2's change on going to def2-QZVPP. It isn't extrapolated to a complete basis. Transition metals' outer s and p shells, and the d shells of Ga to Br and In to I, are correlated in these valence bases with no counterpoise correction, which overbinds their saddles and complexes (by up to 26 kJ/mol, or 39%, in a few tests in MP2).", "thermal_terms": "Ideal gases at 1 bar, of rigid rotors with unscaled harmonic vibrations, each in one conformer. The entropy of modes under about 100 cm⁻¹ is damped by Grimme's formula. All the methods share these terms.", "rates": "Transition-state theory from the free reactants over each saddle, with Eckart's tunnelling. That is in series with their meeting, as hard spheres 5 Å across, and with the products' parting, by detailed balance with such a meeting (or for a single product, with its falling apart at kT/h). They're forward rates, in the limit of high pressure, with any complex in a steady state. An error of 10 kJ/mol changes one eightfold at 300 °C. The shared entropies' error can be tenfold too, and isn't in the spread."}, "known_errors": ["Against measurements on small molecules, ωB97M-V missed three of our five marks. Its reaction enthalpies are off by 7 kJ/mol on average (8%) in 27 cases with no transition metal, which passed, and by 20 (24%) in 14 with one, which missed. Its 16 rates of abstraction are off threefold on average, which passed. Its 12 other rates are off twentyfold, and their changes between like cases by 106%, which missed. The worst are its only two of transition metals: Ti(NMe2)4 with NH3 is ten million times too slow, for no known reason, and Fe(CO)4 with H2, which changes spin, 20,000 times too fast. Its 20 activation energies are off by 7 kJ/mol (42%), which missed. In that order CCSD(T), which lacks that Ti case, is off by 6%, 16%, elevenfold, eightfold and 21%. Four more cases have no calculated rate. Nearly all the rates are of silanes and germanes, and none is of Mo, W, Ru, Rh or Ir, nor of an exchange between centres, a silylation, an addition to an oxo or a transfer of O.", "In 47 random cases with a rate, most of them small, a separate search from other random starts gave one over ten times higher in 1 (2%), by 300,000 times, and over ten times lower in 2.", "DFT refines only the potential's lowest saddle for a stage, unless that fails. "], "molecules": {"RhCl3": {"spin": "singlet", "other_spins_over_it_kJ_mol": {"triplet": {"ωB97M-V": 8.6, "PW6B95-D3(BJ)": -3.1, "PBE0-D3(BJ)": -10.5, "r²SCAN-D4": -22.6}, "quintet": {"ωB97M-V": 30.4, "PW6B95-D3(BJ)": 22.2, "PBE0-D3(BJ)": 11.1, "r²SCAN-D4": -10.9}}, "reacting_bonds": ["Rh–Cl 2.16 Å, order 1.09"], "charges_e": ["Rh +0.47"], "dipole_D": 2.44, "symmetry_number": 3}, "Al(C2H5)3": {"spin": "singlet", "reacting_bonds": ["Al–C 1.96 Å, order 1.03"], "charges_e": ["Al +0.57"], "dipole_D": 0.0, "symmetry_number": 3}, "Rh(C2H5)Cl2": {"spin": "singlet", "other_spins_over_it_kJ_mol": {"triplet": {"ωB97M-V": 8.9, "PW6B95-D3(BJ)": 8.5, "PBE0-D3(BJ)": 0.8, "r²SCAN-D4": -4.9}}, "reacting_bonds": ["Rh–C 1.96 Å, order 1.03"], "charges_e": ["Rh +0.39"], "dipole_D": 6.08, "symmetry_number": 1}, "Al(C2H5)2Cl": {"spin": "singlet", "reacting_bonds": ["Al–Cl 2.11 Å, order 1.14"], "charges_e": ["Al +0.56"], "dipole_D": 2.16, "symmetry_number": 2}}, "reaction_enthalpy_at_298_K_kJ_mol": {"ωB97M-V": -204.0, "PW6B95-D3(BJ)": -202.2, "PBE0-D3(BJ)": -200.8, "r²SCAN-D4": -199.8, "CCSD(T)": -216.2, "range": "16.4 kJ/mol, 8% of their mean size", "signs": "agree"}, "of_which_zero_point_kJ_mol": 4.3, "reaction_entropy_at_298_K_J_mol_K": -5.3, "ωB97M-V_reaction_free_energy_at_1_bar_kJ_mol": {"100 °C": -202.7, "200 °C": -203.2, "300 °C": -203.8, "400 °C": -204.5}, "paths": [{"whole_spin": "singlet", "tries": 116, "path": "The lowest found. A lower one may exist.", "stages": [{"no_barrier": "On the potential the free reactants can fall together into an intermediate with both the old and the new bonds with no barrier. ωB97X-D3(BJ) single points at 21 places on that approach, from +9 to -284 kJ/mol over those molecules in their lowest spins, show none over 4 kJ/mol, though one between two of them wouldn't show, and that functional and basis tend to bind more than ωB97M-V does."}, {"saddle_between": "an intermediate with both the old and the new bonds and the products' complex, by descents in DFT", "imaginary_mode_cm-1": "146i", "enthalpy_over_the_free_reactants_at_298_K_kJ_mol": {"ωB97M-V": -242.8, "PW6B95-D3(BJ)": -246.0, "PBE0-D3(BJ)": -245.1, "r²SCAN-D4": -250.6, "range": "7.8 kJ/mol, 3% of their mean size", "signs": "agree"}, "of_which_zero_point_kJ_mol": 9.2, "entropy_at_298_K_J_mol_K": -207.4, "parting": ["Rh–Cl 2.94 Å, order 0.18", "Al–C 3.35 Å, order 0.00"], "forming": ["Rh–C 1.98 Å, order 1.05", "Al–Cl 2.12 Å, order 1.09"], "other_bonds_between_the_two": ["Rh–Al 2.54 Å, order 0.34", "Rh–C 2.36 Å, order 0.39", "Rh–C 2.62 Å, order 0.13"], "charge_on_the_first_reactants_atoms_e": -0.38, "structure_Å": "Rh 0.00 0.00 0.00; Cl 1.81 1.83 -1.40; Cl -1.82 1.32 -0.07; Cl -0.37 -0.55 2.14; Al 2.10 -0.27 -1.40; C 1.93 -1.33 0.24; H 2.11 -2.27 -0.33; H 1.35 -1.64 1.12; C 3.26 -0.70 0.72; H 3.05 0.10 1.45; H 3.88 -0.22 -0.08; H 3.93 -1.44 1.17; C 2.94 -1.10 -2.93; H 2.63 -2.16 -2.99; H 4.03 -1.13 -2.76; C 2.64 -0.38 -4.26; H 1.56 -0.36 -4.48; H 2.98 0.67 -4.22; H 3.14 -0.86 -5.11; C -0.95 -1.53 -0.82; H -2.01 -1.47 -0.54; H -0.51 -2.49 -0.51; C -0.67 -1.14 -2.26; H 0.09 -1.77 -2.75; H -1.57 -1.12 -2.89; H -0.32 -0.07 -2.33"}], "lowest_complexes_found": [{"what": "the products' complex", "enthalpy_over_the_free_reactants_at_298_K_kJ_mol": {"ωB97M-V": -416.3, "PW6B95-D3(BJ)": -419.5, "PBE0-D3(BJ)": -414.3, "r²SCAN-D4": -418.6, "range": "5.2 kJ/mol, 1% of their mean size", "signs": "agree"}, "entropy_at_298_K_J_mol_K": -209.7, "parting": ["Rh–Cl 2.72 Å, order 0.28", "Al–C 3.98 Å, order 0.00"], "forming": ["Rh–C 2.00 Å, order 1.01", "Al–Cl 2.14 Å, order 0.96"], "other_bonds_between_the_two": ["Rh–Al 2.46 Å, order 0.34", "Rh–C 2.07 Å, order 0.85", "Cl–Al 2.20 Å, order 0.75"], "charge_on_the_first_reactants_atoms_e": -0.26}, {"what": "an intermediate with both the old and the new bonds", "enthalpy_over_the_free_reactants_at_298_K_kJ_mol": {"ωB97M-V": -307.4, "PW6B95-D3(BJ)": -312.1, "PBE0-D3(BJ)": -308.0, "r²SCAN-D4": -309.8, "range": "4.7 kJ/mol, 2% of their mean size", "signs": "agree"}, "entropy_at_298_K_J_mol_K": -219.9, "parting": ["Rh–Cl 2.47 Å, order 0.51", "Al–C 2.25 Å, order 0.29"], "forming": ["Rh–C 2.06 Å, order 0.91", "Al–Cl 2.18 Å, order 0.82"], "other_bonds_between_the_two": ["Rh–Al 2.33 Å, order 0.46", "Rh–C 2.27 Å, order 0.52"], "charge_on_the_first_reactants_atoms_e": -0.35}, {"what": "the reactants' complex", "enthalpy_over_the_free_reactants_at_298_K_kJ_mol": {"ωB97M-V": -124.2, "PW6B95-D3(BJ)": -131.6, "PBE0-D3(BJ)": -133.5, "r²SCAN-D4": -145.0, "range": "20.8 kJ/mol, 16% of their mean size", "signs": "agree"}, "entropy_at_298_K_J_mol_K": -206.7, "parting": ["Rh–Cl 2.24 Å, order 1.01", "Al–C 2.00 Å, order 0.65"], "forming": ["Rh–C 2.30 Å, order 0.48", "Al–Cl 3.53 Å, order 0.00"], "other_bonds_between_the_two": ["Rh–Al 2.33 Å, order 0.57", "Rh–C 2.33 Å, order 0.42"], "charge_on_the_first_reactants_atoms_e": -0.36}]}], "rates": {"°C": [100, 200, 300, 400], "log10_rate_constant_cm3_per_molecule_and_s": {"ωB97M-V": [-9.6, -9.5, -9.5, -9.5], "PW6B95-D3(BJ)": [-9.6, -9.5, -9.5, -9.5], "PBE0-D3(BJ)": [-9.6, -9.5, -9.5, -9.5], "r²SCAN-D4": [-9.6, -9.5, -9.5, -9.5], "range": [0.0, 0.0, 0.0, 0.0]}, "ωB97M-V_log10_chance_per_collision": [0.0, 0.0, 0.0, 0.0], "ωB97M-V_limited_at_300_°C_by": "the reactants' meeting, so this is only a ceiling, and the need to line up can make the real rate far lower", "ωB97M-V_tunnelling_factor_at_the_highest_saddle": [1.0, 1.0, 1.0, 1.0]}, "doubts": ["Some of these results are doubtful; see the notes after them."], "notes_on_the_results": {"doubts": ["RhCl3 is lower as a triplet in PW6B95-D3(BJ) (3 kJ/mol) and PBE0-D3(BJ) (10 kJ/mol) and r²SCAN-D4 (23 kJ/mol), but every method's values are for the singlet.", "RhCl3 is lower as a quintet in r²SCAN-D4 (11 kJ/mol), but every method's values are for the singlet.", "Rh(C2H5)Cl2 is lower as a triplet in r²SCAN-D4 (5 kJ/mol), but every method's values are for the singlet.", "Its highest saddle lies below the free reactants in electronic energy, where transition-state theory overstates the rate.", "At 100 °C and 1 bar a complex's free energy in ωB97M-V is 136 kJ/mol under both the free reactants' and the products'. So once collisions have cooled it the pair can be held there, and the products may come far more slowly than this rate, which counts only free reactants."]}, "run_times": ["search over shapes, conformers and spins, with the learned potential OrbMol-v2, 4 runs (4 to 22 atoms): 26 to 98 s each on 4 vCPUs (AMD EPYC).", "ωB97X-D3(BJ) relaxations and vibrations, and single points in four functionals, in PySCF (4 atoms): 2,170 s on 16 vCPUs (AMD EPYC).", "ωB97X-D3(BJ) relaxations and vibrations, and single points in four functionals, in PySCF, 3 runs (10 to 22 atoms): 462 to 1,702 s each on 8 vCPUs (AMD EPYC, Intel Xeon).", "search for a reaction's path, with the learned potential OrbMol-v2 (26 atoms): 774 s on 16 vCPUs (Intel Xeon).", "ωB97X-D3(BJ) single points along a path, in PySCF (26 atoms): 2,363 s on 16 vCPUs (AMD EPYC).", "ωB97X-D3(BJ) saddle search and vibrations, and single points in four functionals, in PySCF (26 atoms): 7,847 s on 16 vCPUs (AMD EPYC).", "ωB97X-D3(BJ) relaxation of a complex, its vibrations, and single points in four functionals, in PySCF, 3 runs (26 atoms): 3,667 to 6,277 s each on 16 vCPUs (AMD EPYC, Intel Xeon).", "CCSD(T) in a triple-zeta basis, and MP2 in that and a quadruple-zeta one, in PySCF (4 atoms): 411 s on 8 vCPUs (AMD EPYC).", "CCSD(T) in a triple-zeta basis, and MP2 in that and a quadruple-zeta one, in PySCF (22 atoms): 1,993 s on 32 vCPUs (AMD EPYC).", "CCSD(T) in a triple-zeta basis, and MP2 in that and a quadruple-zeta one, in PySCF, 2 runs (10 to 16 atoms): 795 to 860 s each on 16 vCPUs (AMD EPYC, Intel Xeon)."]}